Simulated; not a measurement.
{"reaction": "WOCl4 + SiCl2 → WO(SiCl3)Cl3", "what": "Insertion in the gas: SiCl2 inserts into the W–Cl bond.", "about": "One reaction of two uncharged molecules in the gas. The first is a precursor for atomic layer or chemical vapour deposition, a fragment of one or the product of its earlier exchanges, and the other a co-reactant, etchant, by-product or radical that it may meet. Such reactions run where doses overlap, and are only analogues of those on a surface. The reaction was listed by rule, so the same pair may react faster in another way, and its molecules may never have been made. Each is taken as a monomer, though some, such as BH3 and many of Al's, dimerise. Formulas show which atoms are joined, and no multiple bonds.", "method": {"program": "PySCF 2.15.1, in Gaussian basis sets with density fitting. Elements beyond Kr have scalar-relativistic core potentials, and lighter ones no relativity.", "search": "The learned potential OrbMol-v2 searched each molecule's shapes, conformers and spins. It sought the path from random guesses with the bonds half made, and by drawing the free molecules together, and followed each saddle down on both sides. Isomers of one complex are taken to interconvert freely.", "structures": "The lowest few forms of each molecule and the lowest path's saddles were relaxed in ωB97X-D3(BJ), in def2-TZVP with def2-SVP on C and H. So were that path's intermediates, and the reactants' complex and the deepest one where the potential binds them by over 34 kJ/mol, in one whole spin. That functional also gave the harmonic vibrations (by finite differences), the dipoles, the Mayer bond orders and the Hirshfeld charges, whose free atoms are spherical, spin-restricted Hartree–Fock ones.", "energies": "Single points on those structures in def2-TZVPD, with no counterpoise correction. ωB97M-V is the main method, and each molecule has the spin that is lowest in it. Open shells are unrestricted, and so is a singlet saddle, pair's complex or molecule with a partly filled d shell, where ωB97X-D3(BJ) finds that lower. Those states were tested for stability only in that functional, from which the others start. The d⁰ molecules of Cr, Ru and Os were tested too, unless a doubt says otherwise, but are taken as open shells only where all four functionals prefer that by 8 kJ/mol or more, since exact exchange favours it. Other singlet molecules are restricted and untested. r²SCAN has no exact exchange, and usually puts barriers too low. Spin–orbit coupling is left out, but for the levels of free O, OH and halogen atoms, which are from separate first-order PBE0 runs in our DFT code.", "CCSD(T)": "On restricted Hartree–Fock orbitals with a frozen core, in def2-TZVPP, plus MP2's change on going to def2-QZVPP. It isn't extrapolated to a complete basis. Transition metals' outer s and p shells, and the d shells of Ga to Br and In to I, are correlated in these valence bases with no counterpoise correction, which overbinds their saddles and complexes (by up to 26 kJ/mol, or 39%, in a few tests in MP2).", "thermal_terms": "Ideal gases at 1 bar, of rigid rotors with unscaled harmonic vibrations, each in one conformer. The entropy of modes under about 100 cm⁻¹ is damped by Grimme's formula. All the methods share these terms.", "rates": "Transition-state theory from the free reactants over each saddle, with Eckart's tunnelling. That is in series with their meeting, as hard spheres 5 Å across, and with the products' parting, by detailed balance with such a meeting (or for a single product, with its falling apart at kT/h). They're forward rates, in the limit of high pressure, with any complex in a steady state. An error of 10 kJ/mol changes one eightfold at 300 °C. The shared entropies' error can be tenfold too, and isn't in the spread."}, "known_errors": ["Against measurements on small molecules, ωB97M-V missed three of our five marks. Its reaction enthalpies are off by 7 kJ/mol on average (8%) in 27 cases with no transition metal, which passed, and by 20 (24%) in 14 with one, which missed. Its 16 rates of abstraction are off threefold on average, which passed. Its 12 other rates are off twentyfold, and their changes between like cases by 106%, which missed. The worst are its only two of transition metals: Ti(NMe2)4 with NH3 is ten million times too slow, for no known reason, and Fe(CO)4 with H2, which changes spin, 20,000 times too fast. Its 20 activation energies are off by 7 kJ/mol (42%), which missed. In that order CCSD(T), which lacks that Ti case, is off by 6%, 16%, elevenfold, eightfold and 21%. Four more cases have no calculated rate. Nearly all the rates are of silanes and germanes, and none is of Mo, W, Ru, Rh or Ir, nor of an exchange between centres, a silylation, an addition to an oxo or a transfer of O.", "In 47 random cases with a rate, most of them small, a separate search from other random starts gave one over ten times higher in 1 (2%), by 300,000 times, and over ten times lower in 2.", "DFT refines only the potential's lowest saddle for a stage, unless that fails. "], "molecules": {"WOCl4": {"spin": "singlet", "reacting_bonds": ["W–Cl 2.28 Å, order 1.10"], "charges_e": ["W +0.69"], "dipole_D": 0.46, "symmetry_number": 4}, "SiCl2": {"spin": "singlet", "dipole_D": 0.89, "symmetry_number": 2}, "WO(SiCl3)Cl3": {"spin": "singlet", "reacting_bonds": ["W–Si 2.57 Å, order 0.83", "Si–Cl 2.03 Å, order 1.22"], "charges_e": ["W +0.58", "Si +0.21"], "dipole_D": 0.99, "symmetry_number": 1}}, "the_parted_bond_in_the_product": "W–Cl 3.91 Å, order 0.03", "reaction_enthalpy_at_298_K_kJ_mol": {"ωB97M-V": -159.8, "PW6B95-D3(BJ)": -161.1, "PBE0-D3(BJ)": -174.0, "r²SCAN-D4": -163.7, "CCSD(T)": -162.0, "range": "14.2 kJ/mol, 9% of their mean size", "signs": "agree"}, "of_which_zero_point_kJ_mol": 6.2, "reaction_entropy_at_298_K_J_mol_K": -169.3, "ωB97M-V_reaction_free_energy_at_1_bar_kJ_mol": {"100 °C": -95.9, "200 °C": -77.9, "300 °C": -60.0, "400 °C": -42.2}, "paths": [{"whole_spin": "singlet", "tries": 64, "path": "The lowest found. A lower one may exist.", "stages": [{"no_barrier": "On the potential the free reactants can fall together into the product with no barrier. ωB97X-D3(BJ) single points at 19 places on that approach, from +1 to -210 kJ/mol over those molecules in their lowest spins, show none over 4 kJ/mol, though one between two of them wouldn't show, and that functional and basis tend to bind more than ωB97M-V does."}], "lowest_complexes_found": [{"what": "the reactants' complex", "enthalpy_over_the_free_reactants_at_298_K_kJ_mol": {"ωB97M-V": -33.4, "PW6B95-D3(BJ)": -40.7, "PBE0-D3(BJ)": -39.6, "r²SCAN-D4": -34.2, "range": "7.3 kJ/mol, 20% of their mean size", "signs": "agree"}, "entropy_at_298_K_J_mol_K": -162.5, "parting": ["W–Cl 2.43 Å, order 0.68"], "forming": ["W–Si 3.56 Å, order 0.00", "Si–Cl 2.45 Å, order 0.51"], "other_bonds_between_the_two": ["W–Cl 2.72 Å, order 0.39"], "charge_on_the_first_reactants_atoms_e": 0.08}]}], "rates": {"no_saddle": "The methods enter only by the reaction's free energy, so their agreement says nothing of the rate's error.", "°C": [100, 200, 300, 400], "log10_rate_constant_cm3_per_molecule_and_s": {"hard spheres": [-9.6, -9.5, -9.5, -9.5]}, "ωB97M-V_log10_chance_per_collision": [0.0, 0.0, 0.0, 0.0], "ωB97M-V_limited_at_300_°C_by": "the reactants' meeting, so this is only a ceiling, and the need to line up can make the real rate far lower"}, "doubts": ["A single product has to lose its energy in collisions, so at a reactor's low pressure the rate can be far lower, or the product may fall apart in another way."], "run_times": ["search over shapes, conformers and spins, with the learned potential OrbMol-v2, 3 runs (3 to 9 atoms): 10 to 24 s each on 4 vCPUs (AMD EPYC).", "ωB97X-D3(BJ) relaxations and vibrations, and single points in four functionals, in PySCF (6 atoms): 356 s on 8 vCPUs (AMD EPYC).", "ωB97X-D3(BJ) relaxations and vibrations, and single points in four functionals, in PySCF (3 atoms): 74 s on 4 vCPUs (AMD EPYC).", "ωB97X-D3(BJ) relaxations and vibrations, and single points in four functionals, in PySCF (9 atoms): 957 s on 16 vCPUs (AMD EPYC).", "search for a reaction's path, with the learned potential OrbMol-v2 (9 atoms): 186 s on 16 vCPUs (AMD EPYC).", "ωB97X-D3(BJ) single points along a path, in PySCF (9 atoms): 753 s on 16 vCPUs (AMD EPYC).", "ωB97X-D3(BJ) relaxation of a complex, its vibrations, and single points in four functionals, in PySCF (9 atoms): 1,290 s on 16 vCPUs (AMD EPYC).", "CCSD(T) in a triple-zeta basis, and MP2 in that and a quadruple-zeta one, in PySCF (6 atoms): 892 s on 8 vCPUs (AMD EPYC).", "CCSD(T) in a triple-zeta basis, and MP2 in that and a quadruple-zeta one, in PySCF (3 atoms): 32 s on 4 vCPUs (AMD EPYC).", "CCSD(T) in a triple-zeta basis, and MP2 in that and a quadruple-zeta one, in PySCF (9 atoms): 2,958 s on 32 vCPUs (AMD EPYC)."]}